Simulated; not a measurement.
{"formula": "V2SiTe4", "space_group": "P2_1/c", "property": "effective masses", "method": {"name": "r²SCAN+rVV10 without spin–orbit coupling or phonons, as the bare bands' conductivity masses, averaged over each edge's carriers at 300 K", "program": "The DFT code and BoltzTraP2 26.3.1", "known_error": "We have no test on magnets, whose masses depend strongly on the functional."}, "notes": ["The layers lie in the ab plane.", "A carrier's mass is the harmonic mean over directions.", "The distance to the next band is the least at one k-point, among the states within 0.1 eV of the edge.", "A density-of-states mass is that of one band with both spins which would hold as many carriers.", "Spin–orbit coupling on its heavy atoms can change the masses markedly.", "The moments are held in their order, which a real crystal may have lost at 300 K. Another order, even of nearly the same energy, can halve or double a heavy mass.", "Coordinates of k are in the reciprocal axes of the conventional cell.", "The remaining notes are on the crystal's structure and ground state.", "Without a U, the gap in r²SCAN+rVV10 of a compound with moments on an open d shell can be several times too narrow.", "r²SCAN+rVV10 can choose the wrong magnetic order, or give one to a crystal that really has none."], "caution": "Some of these results are doubtful; see the notes after them.", "structure": {"cell": {"a": 6.24, "b": 7.646, "c": 14.898, "beta": 106.96}, "sites": [["V", "4e", 0.1486, 0.0343, 0.2498], ["V", "4e", 0.3517, 0.7156, 0.2501], ["Si", "4e", 0.2499, 0.1251, 0.7503], ["Te", "4e", 0.0614, 0.2394, 0.8774], ["Te", "4e", 0.1155, 0.7378, 0.8772], ["Te", "4e", 0.3846, 0.5118, 0.6226], ["Te", "4e", 0.4379, 0.0115, 0.6229]], "relaxed_in": "r²SCAN+rVV10", "starting_structure": "a guess, made by putting other elements into another crystal's structure, and relaxing or resizing it with learned potentials"}, "values": {"electron_mass_mₑ": 2.1, "electron_masses_by_direction_mₑ": {"at 4° from a": 1.1, "at 4° from the normal to the ab plane": 3.0, "along b": 4.7}, "electron_mass_within_layers_mₑ": 1.8, "electron_density_of_states_mass_mₑ": 4.0, "effective_density_of_conduction_states_at_300_K_per_cm3": 2e+20, "conduction_bottom_at": "zone-boundary point k = (0, 0, 0.5)", "distance_to_the_next_conduction_band_of_its_spin_eV": 0.0, "distance_to_the_conduction_bottom_of_the_other_spin_eV": 0.01, "hole_mass_mₑ": 2.4, "hole_masses_by_direction_mₑ": {"at 18° from the normal to the bc plane": 1.5, "along b": 3.0, "at 18° from c": 3.6}, "hole_mass_within_layers_mₑ": 2.3, "hole_density_of_states_mass_mₑ": 2.8, "effective_density_of_valence_states_at_300_K_per_cm3": 1.2e+20, "valence_top_at": "near k = (0.37, 0, −0.68)", "distance_to_the_next_valence_band_of_its_spin_eV": 0.0, "distance_to_the_valence_top_of_the_other_spin_eV": 0.06}, "ground_state": {"method": "r²SCAN+rVV10", "program": "dft", "energy_above_hull_meV_per_atom": 67, "magnetic_order": "ferrimagnetic"}, "notes_on_the_results": {"notes": ["Two bands of one spin meet at the conduction bottom, to within 5 meV.", "HSE06 puts the conduction bottom near k = (0.3, 0, −0.44), so the electrons' masses may differ from these.", "HSE06 puts the valence top at zone-boundary point k = (0.5, 0, 0), so the holes' masses may differ from these.", "The remaining notes are on the crystal's structure and ground state.", "Its opposed V moments are equal, as in an antiferromagnet, and it counts as ferrimagnetic only because no symmetry relates their sites."]}, "run_times": {"this_property": ["r²SCAN+rVV10 single point with band energies, 7 runs (28 atoms, 60 k-points, spin-polarised): from 34 s (bands at 2 k-points) to 4.1 min (bands at 320 k-points) on 16 vCPUs (AMD EPYC), summing to 17 min.", "BoltzTraP2, band interpolation and Boltzmann transport (28 atoms, 28 bands, 597 irreducible k-points): 24 s on 4 vCPUs (Intel Xeon).", "Together these used 4.5 vCPU-hours."]}}